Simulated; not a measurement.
{"formula": "CaRh6SiP3", "space_group": "P-6m2", "property": "orbital make-up of the electronic states", "method": {"name": "r²SCAN, with Löwdin's projections of the states", "program": "our DFT code", "known_error": "In our tests on 61 crystals, our DFT code and VASP agreed within 0.05 eV on a centre and 1 point on a share nine times in ten, but another choice of orbitals often changes a share by 10 to 60% of itself, and typically moves a centre by 0.1 eV, or by 0.3 for an early metal's d and 0.7 for a metal's p."}, "notes": ["Our DFT code projects the states on free atoms' orbitals, made orthogonal by Löwdin's method, and our own script averages over energy, so counts and shares are approximate.", "A shell's centre is the mean energy of the middle 80% of its filled states, over all its element's atoms, and its marks are the means around their 10% and 90% points. Its count includes its share of the bonds, so a formally empty shell has one too.", "Energies are from the Fermi level, and states are counted down to −12 eV, or −17 for Si 3p and P 3p. A shell may have gaps between its marks, so its centre is a mean and needn't be a level. Weight in a distant band can pull a mark far out, and the centre too.", "Densities of states are of both spins, and are converged to about 5%, except beside narrow peaks and in dips. Those at the Fermi level are averaged over about 0.1 eV, so beside a steep edge they take in its tail.", "The rest of the states lies in shells that aren't named, such as most elements' outer s, or in no orbital, as between the atoms. Most metals' empty p shells aren't projected on, so their neighbours' counts and shares take in part of that weight.", "The empty d shell of Ca is projected on for the shares, and not for the counts.", "The d shell of Ca is wide enough to take in part of the neighbours' states, so its weight at the Fermi level can be too high."], "structure": {"cell": {"a": 7.004, "c": 3.662}, "sites": [["Ca", "1a", 0, 0, 0], ["Rh", "3j", 0.5358, 0.4642, 0], ["Rh", "3k", 0.198, 0.802, 0.5], ["Si", "1c", "1/3", "2/3", 0], ["P", "3k", 0.8107, 0.1893, 0.5]], "relaxed_in": "r²SCAN", "starting_structure": "a guess, made by putting other elements into another crystal's structure, and relaxing or resizing it with learned potentials"}, "values": {"filled_shells": {"Rh 4d": {"electrons_per_atom": 8.3, "centre_eV": -3.27, "lower_mark_eV": -6.0, "upper_mark_eV": -1.2}, "Si 3p": {"electrons_per_atom": 2.7, "centre_eV": -4.98, "lower_mark_eV": -6.8, "upper_mark_eV": -2.1}, "P 3p": {"electrons_per_atom": 3.5, "centre_eV": -5.03, "lower_mark_eV": -7.0, "upper_mark_eV": -1.7}}, "states_at_the_fermi_level_per_eV_per_atom": 0.45, "mean_states_per_eV_per_atom_in_ranges_from_the_fermi_level": {"−1.5 to 0 eV": 0.49, "−0.3 to 0 eV": 0.42, "0 to 0.3 eV": 0.45, "0 to 1.5 eV": 0.36}, "shares_at_the_fermi_level_percent": {"Rh 4d": 69, "P 3p": 17, "Ca 3d": 4, "Si 3p": 3, "the rest": 8}, "states_at_the_fermi_level_per_eV_per_atom_of_its_element": {"Ca 3d": 0.18, "Rh 4d": 0.57, "Si 3p": 0.14, "P 3p": 0.27}}, "ground_state": {"method": "r²SCAN", "program": "our DFT code", "energy_above_hull_meV_per_atom": 1, "magnetic_order": "none"}, "notes_on_the_results": {"notes": ["Within 1.5 eV of the Fermi level the density of states, per eV and atom and averaged over about 0.1 eV, is highest (1.02) at the lower end of that range. Within 1.5 eV of the Fermi level it is lowest (0.052) at +1.15 eV."]}, "run_times": {"this_property": ["Our DFT code, r²SCAN single point with density of states, 2 runs (11 atoms, 360 k-points, 2,178-point k-mesh for the density of states): 22 to 28 s each on 16 vCPUs (AMD EPYC).", "Of these, the runs added for the analysis of the shells (methods run: r²SCAN) used 5.9 vCPU-minutes.", "Of these, the runs added for the analysis of the Fermi level (methods run: r²SCAN) used 7.5 vCPU-minutes.", "A calculation may also rest on runs that weren't added for it."]}}